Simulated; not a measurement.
{"formula": "La3(BO3)S3", "space_group": "P-1", "property": "effective masses", "method": {"name": "r²SCAN without spin–orbit coupling or phonons, as the bare bands' conductivity masses, averaged over each edge's carriers at 300 K", "program": "The DFT code and BoltzTraP2 26.3.1", "known_error": "In our tests against HSE06 with spin–orbit coupling, r²SCAN's mean masses were 8% off for the electrons of 12 semiconductors and 13% off for the holes of nine, which were mostly too light."}, "notes": ["A carrier's mass is the harmonic mean over directions.", "The distance to the next band is the least at one k-point, among the states within 0.1 eV of the edge.", "Coordinates of k are in the reciprocal axes of the conventional cell.", "The remaining notes are on the crystal's structure and ground state.", "The gap in r²SCAN is typically 20 to 30% too narrow, by our tests."], "structure": {"cell": {"a": 4.195, "b": 7.921, "c": 11.562, "alpha": 90.95, "beta": 91.5, "gamma": 90.68}, "sites": [["La", "2i", 0.2257, 0.2451, 0.0062], ["La", "2i", 0.2286, 0.6304, 0.6747], ["La", "2i", 0.268, 0.1387, 0.6471], ["B", "2i", 0.3913, 0.5578, 0.1508], ["O", "2i", 0.2653, 0.6209, 0.0496], ["O", "2i", 0.2832, 0.4056, 0.1918], ["O", "2i", 0.3349, 0.3671, 0.8019], ["S", "2i", 0.2323, 0.6289, 0.4161], ["S", "2i", 0.254, 0.9378, 0.8621], ["S", "2i", 0.2528, 0.1154, 0.3939]], "relaxed_in": "r²SCAN", "starting_structure": "a guess, made by putting other elements into another crystal's structure, and relaxing or resizing it with learned potentials"}, "values": {"electron_mass_mₑ": 0.77, "electron_masses_by_direction_mₑ": {"at 9° from b": 0.48, "at 9° from the normal to the bc plane": 0.56, "normal to the ab plane": 43}, "electron_density_of_states_mass_mₑ": 1.3, "effective_density_of_conduction_states_at_300_K_per_cm3": 3.6e+19, "conduction_bottom_at": "zone-boundary point k = (0, 0, 0.5)", "distance_to_the_next_conduction_band_eV": 0.5, "hole_mass_mₑ": 1.3, "hole_masses_by_direction_mₑ": {"at 9° from [101]": 0.68, "at 25° from a": 1.7, "at 9° from b": 4.0}, "hole_density_of_states_mass_mₑ": 1.4, "effective_density_of_valence_states_at_300_K_per_cm3": 4e+19, "valence_top_at": "Γ", "distance_to_the_next_valence_band_eV": 0.13}, "ground_state": {"method": "r²SCAN", "program": "dft", "energy_above_hull_meV_per_atom": 0, "magnetic_order": "none"}, "run_times": {"this_property": ["r²SCAN single point with band energies, 5 runs (20 atoms, 24 k-points): from 17 s (bands at 73 k-points) to 52 s (bands at 320 k-points) on 16 vCPUs (AMD EPYC), summing to 3.2 min.", "BoltzTraP2, band interpolation and Boltzmann transport (20 atoms, 4 bands, 593 irreducible k-points): 4 s on 4 vCPUs (Intel Xeon).", "Together these used 51 vCPU-minutes."]}}